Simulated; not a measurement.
{"formula": "BiAlO3", "space_group": "Pcca", "property": "phonon spectrum", "method": {"name": "harmonic phonons by finite displacements in r²SCAN", "program": "The DFT code for the forces and phonopy 4.13 for the interpolation, with our own scripts for the force constants and sums", "known_error": "In our tests of r²SCAN on insulators without moments, the highest optical frequency at Γ, without any longitudinal shift, was typically 1.3% from the measured one (91 crystals) and the entropy at 298 K 1.2% (62), with nine in ten within about 6 and 4%, but one soft polar mode was 30% too low."}, "notes": ["The force constants are from frozen waves at 8 distinct wavevectors, on a superlattice that is at least 10 Å across.", "The LO–TO splitting is from Born charges and ε∞ found by perturbation theory with r²SCAN.", "The optical frequencies at Γ are without the shift of the longitudinal modes.", "The sums over the modes are given whether or not the crystal survives to each temperature, and leave out anharmonicity and thermal expansion.", "An instability between the calculated wavevectors could be missed, as could a weak one to a uniform strain.", "The Debye temperature is that of a Debye spectrum with the same mean frequency, and can lie far from the usual one, which rests on the sound waves.", "The dispersion's lines are in the reciprocal axes of the conventional cell, and run from Γ up to the wave that doubles the primitive cell. A point with * is interpolated, which is least sure for the lowest branches, and can make a real mode imaginary. At ζ = 0 the longitudinal modes have their shift for that direction.", "Wavevectors q are in the reciprocal axes of the conventional cell.", "The vibrations are calculated without spin–orbit coupling, which can shift them with such heavy atoms.", "The remaining notes are on the crystal's structure and ground state.", "With spin–orbit coupling a gap in r²SCAN is usually too narrow, so it needn't be nearer the real one than the gap without."], "values": {"has_imaginary_modes": false, "highest_frequency_cm-1": 842, "optical_frequencies_at_gamma_cm-1": [27, 53, 54, 71, 77, 92, 93, 110, 130, 132, 136, 137, 150, 159, 193, 198, 201, 223, 228, 234, 274, 281, 282, 298, 305, 314, 318, 340, 347, 371, 374, 375, 423, 432, 445, 448, 456, 464, 469, 471, 493, 526, 539, 543, 554, 679, 691, 699, 721, 721, 724, 725, 763, 774, 776, 799, 823], "highest_longitudinal_frequency_at_gamma_cm-1": 842, "frequencies_at_zone_boundary_cm-1": {"q = (0, 0, 1/2)": [17, 17, 41, 41, 64, 64, 67, 67, 86, 86, 131, 131, 136, 136, 136, 136, 175, 175, 208, 208, 223, 223, 252, 252, 289, 289, 317, 317, 320, 320, 334, 334, 374, 374, 421, 421, 439, 439, 449, 449, 476, 476, 477, 477, 542, 542, 547, 547, 695, 695, 722, 722, 723, 723, 754, 754, 775, 775, 828, 828], "q = (1/2, 0, 0)": [44, 44, 67, 67, 71, 71, 81, 81, 130, 130, 135, 135, 161, 161, 181, 181, 199, 199, 236, 236, 247, 247, 248, 248, 261, 261, 310, 310, 312, 312, 332, 332, 385, 385, 394, 394, 416, 416, 426, 426, 486, 486, 497, 497, 551, 551, 561, 561, 687, 687, 700, 700, 726, 726, 746, 746, 807, 807, 823, 823], "q = (0, 1/2, 0)": [53, 58, 63, 68, 71, 71, 81, 119, 126, 128, 134, 136, 140, 145, 147, 154, 181, 206, 207, 235, 238, 239, 243, 260, 275, 278, 289, 310, 314, 348, 357, 358, 360, 366, 369, 384, 394, 421, 427, 440, 456, 474, 488, 501, 523, 546, 574, 587, 665, 688, 712, 723, 725, 729, 761, 777, 781, 798, 814, 827], "q = (1/2, 1/2, 0)": [54, 54, 63, 63, 83, 83, 83, 83, 129, 129, 133, 133, 152, 152, 164, 164, 191, 191, 213, 213, 240, 240, 252, 252, 253, 253, 270, 270, 303, 303, 328, 328, 385, 385, 392, 392, 443, 443, 467, 467, 485, 485, 498, 498, 512, 512, 547, 547, 685, 685, 693, 693, 741, 741, 750, 750, 800, 800, 810, 810], "q = (1/2, 0, 1/2)": [55, 55, 55, 55, 76, 76, 76, 76, 131, 131, 131, 131, 174, 174, 174, 174, 217, 217, 217, 217, 246, 246, 246, 246, 289, 289, 289, 289, 322, 322, 322, 322, 389, 389, 389, 389, 422, 422, 422, 422, 492, 492, 492, 492, 553, 553, 553, 553, 696, 696, 696, 696, 736, 736, 736, 736, 816, 816, 816, 816], "q = (0, 1/2, 1/2)": [55, 55, 68, 68, 71, 71, 105, 105, 126, 126, 136, 136, 138, 138, 149, 149, 185, 185, 232, 232, 246, 246, 250, 250, 276, 276, 294, 294, 330, 330, 360, 360, 364, 364, 384, 384, 393, 393, 436, 436, 475, 475, 479, 479, 542, 542, 580, 580, 678, 678, 718, 718, 726, 726, 773, 773, 798, 798, 806, 806], "q = (1/2, 1/2, 1/2)": [63, 63, 63, 63, 80, 80, 80, 80, 131, 131, 131, 131, 164, 164, 164, 164, 197, 197, 197, 197, 245, 245, 245, 245, 259, 259, 259, 259, 321, 321, 321, 321, 383, 383, 383, 383, 458, 458, 458, 458, 489, 489, 489, 489, 532, 532, 532, 532, 689, 689, 689, 689, 746, 746, 746, 746, 805, 805, 805, 805]}, "dispersion_cm-1": {"(ζ, 0, 0)": {"ζ = 0": [0, 0, 0, 34, 53, 54, 71, 77, 93, 110, 130, 132, 136, 137, 137, 150, 169, 193, 198, 201, 223, 234, 242, 274, 281, 282, 298, 305, 314, 318, 347, 371, 373, 374, 375, 432, 445, 448, 456, 464, 469, 471, 493, 526, 539, 540, 543, 554, 679, 694, 699, 721, 721, 724, 725, 763, 774, 799, 823, 842], "ζ = 1/4*": [40, 45, 48, 54, 60, 67, 77, 78, 125, 133, 136, 137, 148, 148, 152, 171, 172, 181, 203, 209, 226, 236, 257, 270, 287, 299, 303, 303, 311, 314, 329, 350, 384, 384, 385, 390, 429, 436, 440, 457, 469, 488, 496, 498, 547, 549, 549, 566, 681, 692, 695, 718, 724, 726, 739, 740, 800, 806, 813, 837], "ζ = 1/2": [44, 44, 67, 67, 71, 71, 81, 81, 130, 130, 135, 135, 161, 161, 181, 181, 199, 199, 236, 236, 247, 247, 248, 248, 261, 261, 310, 310, 312, 312, 332, 332, 385, 385, 394, 394, 416, 416, 426, 426, 486, 486, 497, 497, 551, 551, 561, 561, 687, 687, 700, 700, 726, 726, 746, 746, 807, 807, 823, 823]}, "(0, ζ, 0)": {"ζ = 0": [0, 0, 0, 27, 54, 55, 71, 77, 92, 93, 111, 130, 132, 136, 137, 150, 159, 193, 201, 223, 228, 234, 246, 274, 281, 298, 305, 314, 315, 318, 340, 347, 371, 374, 375, 423, 432, 445, 448, 456, 464, 469, 474, 493, 526, 543, 554, 580, 679, 691, 721, 721, 724, 725, 763, 774, 776, 799, 823, 829], "ζ = 1/4*": [42, 44, 66, 68, 68, 73, 81, 83, 99, 105, 125, 134, 136, 139, 155, 159, 164, 189, 208, 221, 234, 250, 256, 269, 278, 279, 297, 311, 315, 318, 326, 349, 373, 382, 390, 390, 417, 432, 440, 448, 455, 467, 480, 500, 524, 550, 569, 577, 674, 683, 717, 724, 726, 746, 747, 776, 778, 798, 818, 828], "ζ = 1/2": [53, 58, 63, 68, 71, 71, 81, 119, 126, 128, 134, 136, 140, 145, 147, 154, 181, 206, 207, 235, 238, 239, 243, 260, 275, 278, 289, 310, 314, 348, 357, 358, 360, 366, 369, 384, 394, 421, 427, 440, 456, 474, 488, 501, 523, 546, 574, 587, 665, 688, 712, 723, 725, 729, 761, 777, 781, 798, 814, 827]}, "(0, 0, ζ)": {"ζ = 0": [0, 0, 0, 27, 53, 54, 71, 77, 92, 93, 110, 130, 132, 136, 137, 150, 159, 193, 198, 223, 228, 229, 234, 274, 281, 282, 298, 314, 318, 326, 340, 347, 371, 375, 423, 424, 432, 445, 448, 456, 464, 469, 471, 493, 539, 539, 543, 554, 691, 699, 721, 721, 724, 725, 746, 763, 774, 776, 823, 832], "ζ = 1/4*": [17, 17, 28, 34, 49, 59, 70, 80, 85, 91, 115, 132, 132, 135, 137, 152, 158, 189, 201, 220, 223, 226, 241, 265, 280, 295, 299, 317, 319, 327, 333, 344, 372, 375, 423, 424, 427, 448, 449, 454, 463, 472, 475, 489, 540, 542, 543, 552, 692, 698, 721, 722, 723, 724, 748, 760, 774, 776, 825, 831], "ζ = 1/2": [17, 17, 41, 41, 64, 64, 67, 67, 86, 86, 131, 131, 136, 136, 136, 136, 175, 175, 208, 208, 223, 223, 252, 252, 289, 289, 317, 317, 320, 320, 334, 334, 374, 374, 421, 421, 439, 439, 449, 449, 476, 476, 477, 477, 542, 542, 547, 547, 695, 695, 722, 722, 723, 723, 754, 754, 775, 775, 828, 828]}}, "density_of_states": {"bin_width_cm-1": 50, "percent_of_modes": [2, 11, 9, 7, 8, 8, 7, 7, 5, 8, 4, 3, 0, 4, 8, 4, 5]}, "mean_frequency_cm-1": 372, "mean_frequency_by_element_cm-1": {"Bi": 110, "Al": 454, "O": 431}, "debye_temperature_of_the_mean_frequency_K": 713, "widest_gap_cm-1": 78, "branch_groups": [{"branches": 48, "range_cm-1": [0, 587], "kinetic_energy_percent": {"O": 56, "Bi": 25, "Al": 19}}, {"branches": 12, "range_cm-1": [665, 842], "kinetic_energy_percent": {"O": 76, "Al": 23}}], "zero_point_energy_meV_per_atom": 69.1, "vibrational_free_energy_meV_per_atom": {"50 K": 69, "100 K": 67, "200 K": 56, "298 K": 38, "600 K": -52, "1000 K": -226}, "vibrational_entropy_J_per_K_mol_atoms": {"50 K": 2.1, "100 K": 6.2, "200 K": 14.1, "298 K": 20.8, "600 K": 35.5, "1000 K": 47.5}, "isochoric_heat_capacity_J_per_K_mol_atoms": {"50 K": 3.8, "100 K": 8.2, "200 K": 14.8, "298 K": 18.6, "600 K": 22.9, "1000 K": 24.1}, "isochoric_specific_heat_at_298_K_J_per_g_K": 0.328, "mean_on_site_force_constant_N_per_m": {"Bi": 229, "Al": 393, "O": 221}, "rms_displacement_along_one_axis_at_298_K_Å": {"Bi": 0.08, "Al": 0.07, "O": 0.094}, "rms_displacement_along_one_axis_at_0_K_Å": {"Bi": 0.031, "Al": 0.044, "O": 0.059}, "rms_displacement_by_axis_at_298_K_Å": {"Bi": {"a": 0.078, "b": 0.085, "c": 0.076}, "Al": {"a": 0.071, "b": 0.065, "c": 0.074}, "O": {"a": 0.087, "b": 0.093, "c": 0.101}}}, "structure": {"cell": {"a": 5.335, "b": 5.052, "c": 9.905}, "sites": [["Bi", "4d", 0.25, 0, 0.1094], ["Al", "4e", 0.25, 0.5, 0.3536], ["O", "4c", 0, 0.3842, 0.25], ["O", "8f", 0.1091, 0.2356, 0.9443]], "relaxed_in": "r²SCAN", "starting_structure": "a guess, made by putting other elements into another crystal's structure, and relaxing or resizing it with learned potentials"}, "ground_state": {"method": "r²SCAN", "program": "dft", "energy_above_hull_meV_per_atom": 46, "magnetic_order": "none"}, "notes_on_the_results": {"notes": ["The zone's boundary is listed only where a wave doubles the cell. The softest mode there has 61% of its kinetic energy on Bi and 30% on O. O moves furthest.", "The remaining notes are on the crystal's structure and ground state.", "Without spin–orbit coupling, a wide gap in r²SCAN of an oxide of Bi is typically within about 10% of the measured edge of absorption."]}, "run_times": {"this_property": ["r²SCAN single point (20 atoms, 64 k-points): 14 s on 4 vCPUs (AMD EPYC).", "r²SCAN single point, 75 runs: from 8 s (20 atoms, 64 k-points) to 27 s (40 atoms, 32 k-points) on 16 vCPUs (AMD EPYC), summing to 22 min.", "r²SCAN DFPT permittivity and Born charges with their ground state (20 atoms, 72 k-points, further k-points of its own for the field's response): 17 s on 16 vCPUs (AMD EPYC).", "phonopy, phonon spectrum and thermal properties from given force constants (20 atoms): 7 s on 4 vCPUs (Intel Xeon).", "phonopy, phonon density of states from given force constants (20 atoms): 2 s on 4 vCPUs (Intel Xeon).", "phonopy, phonon dispersion from given force constants (20 atoms): 2 s on 4 vCPUs (Intel Xeon).", "Together these used 5.9 vCPU-hours."]}}